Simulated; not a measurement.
{"subject": "Segregation of Zn to the Σ3 (112)[1-10] symmetric tilt boundary of Cu (fcc)", "series": ["Guests at the Σ3 (112)[1-10] symmetric tilt boundary of Cu (fcc), in which the guest changes", "Zn at the grain boundaries of Cu (fcc), in which the boundary changes", "Zn at the Σ3 (112)[1-10] symmetric tilt boundary of fcc metals, in which the host changes"], "method": "Plane-wave PAW r²SCAN, at a cutoff of 450 eV, with no spin–orbit coupling, zero-point energy or entropy. The periodic cell has 232 sites and one guest for every 0.63 nm² of the boundary, 8.0 Å from its images. Its size is fixed, and its second boundary, whose atoms are held, is 21.3 Å away. The learned potential PET-MAD proposed forms at the boundary from 25 starts. r²SCAN relaxed 10 of those forms, mostly the likeliest to be lowest. The perfect crystal, in a cell of 108 sites, was searched likewise. The starts had the guest both on sites and in holes, and an atom that it replaces goes to the perfect crystal. A guest beside a vacancy wasn't tried, and a large one may lie lower there. Relaxations ran to 0.015 eV/Å, looser than the program's default, on 6 k-points with a Gaussian smearing of 0.25 eV. Each energy is a single point on 21 k-points, at a smearing of 0.15 eV, with a search for lower electronic states, extrapolated to no smearing. In those the program solves a few k-points and interpolates to the rest, which isn't its default, and the search's trials take a coarser mesh. The other cells' meshes are about as dense. The other methods are such single points on r²SCAN's lowest structures, scaled to their own volume of Cu: PBEsol (360 eV, lengths × 0.9964) and RPBE (360 eV, lengths × 1.0269). Neighbours are an element's atoms up to 1.25 times as far as its nearest. A segregation energy is a form's energy less that of the guest's lowest form in the perfect crystal, so a negative one means that the boundary binds it. Whether the guest would dissolve or precipitate isn't tested.", "known_errors": "In our tests on 14 cases in metals, twice the area moved the lowest segregation energy by 0.04 eV on average (6% of the mean size, and at most 0.20 eV), and the change in the work of separation by 0.05 eV on average (5% of the mean size, and at most 0.39 eV). Harder searches on other potentials found a form over 0.05 eV lower, in the bulk or at the boundary, in none of 40 random cases, and on the faces in 1 of 40.", "lab_check": "This sort missed its lab check, of segregation energies in metals. Differences between guests' enthalpies in one metal were off by 0.43 eV, or 139% of their measured size. The median of three of our higher-energy boundaries stood for a polycrystal. Ours is the lowest site's energy at 0 K, while a measurement is made hot, and averages over many sites.", "clean_boundary": {"method": "r²SCAN", "crystal": "fcc", "sigma": 3, "disorientation_deg": 60.0, "energy_J_m2": 0.657, "excess_volume_A": 0.1, "work_of_separation_J_m2": 2.94, "roomiest_hole_radius_A": 1.91, "roomiest_hole_radius_in_the_bulk_A": 1.79, "repeat_in_coincidence_cells": 1, "found_by": "A search of 1,000 trials on interatomic potentials, ranked by the learned PET-MAD, varied the grains' slide, the boundary's number of atoms and its repeat, at the crystal's composition. r²SCAN relaxed the lowest candidates, and this is the lowest of those that ended soundly, or the simplest that ties with it."}, "in_the_perfect_crystal": [{"form": "in place of Cu", "r²SCAN": {"site_without_the_guest": {"neighbours": "12 Cu at a mean 2.53 Å", "Voronoi_volume_A3": 11.4}, "guest_to_neighbours_A": {"Cu": [2.54, 2.54, 2.54, 2.54, 2.54, 2.54, 2.54, 2.54, 2.54, 2.54, 2.54, 2.54]}, "guest_Voronoi_volume_A3": 11.6, "largest_move_of_the_host_A": 0.02, "guest_Bader_charge_e": 0.24}}], "at_the_boundary": [{"form": "in place of Cu, 1.6 Å from the plane (the roomiest site)", "such_places_per_nm2": 6.39, "r²SCAN": {"site_without_the_guest": {"neighbours": "13 Cu at a mean 2.60 Å", "Voronoi_volume_A3": 12.1}, "guest_to_neighbours_A": {"Cu": [2.53, 2.53, 2.54, 2.54, 2.56, 2.56, 2.59, 2.59, 2.66, 2.66, 2.69, 2.79, 2.79]}, "guest_Voronoi_volume_A3": 12.3, "largest_move_of_the_host_A": 0.1, "guest_Bader_charge_e": 0.26, "segregation_energy_eV": -0.07}}, {"form": "in place of Cu, 0.9 Å from the plane", "such_places_per_nm2": 6.39, "r²SCAN": {"site_without_the_guest": {"neighbours": "12 Cu at a mean 2.58 Å", "Voronoi_volume_A3": 12.0}, "guest_to_neighbours_A": {"Cu": [2.46, 2.47, 2.47, 2.51, 2.51, 2.54, 2.54, 2.56, 2.74, 2.74, 2.82, 2.82]}, "guest_Voronoi_volume_A3": 12.3, "largest_move_of_the_host_A": 0.08, "guest_Bader_charge_e": 0.27, "segregation_energy_eV": -0.05}}, {"form": "in place of Cu, 3.2 Å from the plane", "such_places_per_nm2": 6.39, "r²SCAN": {"site_without_the_guest": {"neighbours": "13 Cu at a mean 2.61 Å", "Voronoi_volume_A3": 12.0}, "guest_to_neighbours_A": {"Cu": [2.47, 2.47, 2.49, 2.54, 2.54, 2.54, 2.54, 2.68, 2.69, 2.74, 2.74, 2.86, 2.87]}, "guest_Voronoi_volume_A3": 12.3, "largest_move_of_the_host_A": 0.12, "guest_Bader_charge_e": 0.27, "segregation_energy_eV": -0.04}}, {"form": "in place of Cu, on the plane", "such_places_per_nm2": 6.39, "r²SCAN": {"site_without_the_guest": {"neighbours": "11 Cu at a mean 2.51 Å", "Voronoi_volume_A3": 11.7}, "guest_to_neighbours_A": {"Cu": [2.43, 2.47, 2.52, 2.52, 2.55, 2.55, 2.56, 2.56, 2.56, 2.56, 2.57]}, "guest_Voronoi_volume_A3": 12.0, "largest_move_of_the_host_A": 0.1, "guest_Bader_charge_e": 0.25, "segregation_energy_eV": -0.03}}, {"form": "in place of Cu, 2.5 Å from the plane", "such_places_per_nm2": 6.39, "r²SCAN": {"site_without_the_guest": {"neighbours": "11 Cu at a mean 2.51 Å", "Voronoi_volume_A3": 11.7}, "guest_to_neighbours_A": {"Cu": [2.43, 2.47, 2.5, 2.53, 2.53, 2.55, 2.55, 2.55, 2.55, 2.59, 2.59]}, "guest_Voronoi_volume_A3": 12.0, "largest_move_of_the_host_A": 0.1, "guest_Bader_charge_e": 0.24, "segregation_energy_eV": -0.02}}, {"form": "in place of Cu, 1.1 Å from the plane", "such_places_per_nm2": 6.39, "r²SCAN": {"site_without_the_guest": {"neighbours": "11 Cu at a mean 2.50 Å", "Voronoi_volume_A3": 11.6}, "guest_to_neighbours_A": {"Cu": [2.47, 2.47, 2.49, 2.49, 2.5, 2.53, 2.53, 2.55, 2.55, 2.56, 2.57]}, "guest_Voronoi_volume_A3": 11.9, "largest_move_of_the_host_A": 0.12, "guest_Bader_charge_e": 0.23, "segregation_energy_eV": -0.01}}, {"form": "in place of Cu, 0.9 Å from the plane (the tightest site)", "such_places_per_nm2": 6.39, "r²SCAN": {"site_without_the_guest": {"neighbours": "12 Cu at a mean 2.51 Å", "Voronoi_volume_A3": 11.0}, "guest_to_neighbours_A": {"Cu": [2.44, 2.44, 2.47, 2.47, 2.48, 2.48, 2.51, 2.52, 2.54, 2.54, 2.54, 2.86]}, "guest_Voronoi_volume_A3": 11.2, "largest_move_of_the_host_A": 0.14, "guest_Bader_charge_e": 0.21, "segregation_energy_eV": 0.04}}], "lowest_form": {"segregation_energy_eV": {"r²SCAN": -0.07, "PBEsol": -0.07, "RPBE": -0.06}, "agreement": "The methods agree on the sign. In r²SCAN, PBEsol and RPBE the boundary binds the guest. They span 0.01 eV, or 14% of the largest."}, "cohesion": {"method": "The cell is parted at the weakest cut that was found for the clean boundary (others may be as weak) by 13 Å of vacuum, with a dipole correction, and relaxed. The change in the work of separation is the guest's energy on the faces less that in its lowest form at the boundary (Rice and Wang's measure), so a positive one strengthens it and a negative one embrittles it. This is ideal brittle parting, with no plasticity, and it matters only as far as the guest gathers there. r²SCAN relaxed 4 of the potential's forms on the faces.", "lab_check": "This sort passed its lab check, of the sign of a guest's effect on cohesion in metals. Most of those measurements are loose, and the size of the change is unchecked.", "with_the_guest_in_its_lowest_form_on_or_just_under_either_face": {"form": "in place of Cu, in the outermost plane of a face", "r²SCAN": {"site_without_the_guest": {"neighbours": "7 Cu at a mean 2.48 Å"}, "guest_to_neighbours_A": {"Cu": [2.51, 2.51, 2.52, 2.52, 2.53, 2.54, 2.54]}, "largest_move_of_the_host_A": 0.07, "guest_Bader_charge_e": 0.17, "change_in_work_function_eV": -0.02, "segregation_energy_eV": -0.3}, "change_in_work_of_separation_eV_per_guest": {"r²SCAN": -0.23, "PBEsol": -0.24, "RPBE": -0.19}, "at_this_coverage": {"r²SCAN": {"J_m2": -0.06, "percent_of_the_clean_work": -2.0}}, "agreement": "The methods agree on the sign. In r²SCAN, PBEsol and RPBE it lowers the work of separation of the boundary. They span 0.05 eV, or 21% of the largest."}, "with_the_guest_left_where_that_cut_finds_it": {"form": "in place of Cu, 0.4 Å beneath the outermost plane of a face, though open to the vacuum", "r²SCAN": {"site_without_the_guest": {"neighbours": "9 Cu at a mean 2.51 Å"}, "guest_to_neighbours_A": {"Cu": [2.49, 2.49, 2.5, 2.5, 2.54, 2.54, 2.64, 2.64, 2.7]}, "largest_move_of_the_host_A": 0.07, "guest_Bader_charge_e": 0.22, "change_in_work_function_eV": -0.01, "segregation_energy_eV": -0.25}, "change_in_work_of_separation_eV_per_guest": {"r²SCAN": -0.18, "PBEsol": -0.19, "RPBE": -0.15}, "at_this_coverage": {"r²SCAN": {"J_m2": -0.05, "percent_of_the_clean_work": -1.6}}, "agreement": "The methods agree on the sign. In r²SCAN, PBEsol and RPBE it lowers the work of this parting, which isn't the easiest. They span 0.04 eV, or 21% of the largest."}}, "structure": {"about": "The lowest form at the boundary, relaxed in r²SCAN, in Å, from the guest outwards. The boundary is normal to z.", "cell": [[5.057, 6.193, 0.0], [-5.057, 6.193, 0.0], [0.0, 0.0, 42.538]], "atoms": "Zn 0.00 0.00 0.00; Cu 1.27 -2.14 0.44; Cu -1.27 -2.14 0.44; Cu -2.54 0.00 -0.01; Cu 2.54 0.00 -0.01; Cu 1.27 1.71 1.42; Cu -1.27 1.71 1.42; Cu -1.27 2.03 -0.99; Cu 1.27 2.03 -0.99; Cu -1.27 -0.03 -2.34; Cu 1.27 -0.03 -2.34; Cu 0.00 -2.09 -1.69; Cu 1.27 -0.53 2.43; Cu -1.27 -0.53 2.43; Cu 0.00 -2.63 2.48; Cu -2.53 -2.09 -1.69; Cu 2.53 -2.08 -1.69; Cu 0.00 2.03 -3.15; Cu 0.00 1.30 3.58; Cu -1.26 4.06 0.44; Cu 1.26 4.06 0.44; Cu 0.00 3.57 2.48; Cu 2.53 -2.62 2.48; Cu -2.53 -2.62 2.48; Cu 0.00 4.11 -1.69; Cu -3.79 -0.04 -2.32; Cu 3.80 -0.04 -2.32; Cu -1.26 -4.17 -0.99; Cu 1.26 -4.17 -0.99; Cu -2.53 2.02 -3.15; Cu 2.53 2.02 -3.15; Cu 3.79 -0.52 2.41; Cu -3.80 -0.52 2.41; Cu 0.00 -0.04 -4.55; Cu 2.53 1.30 3.58; Cu -1.26 -2.10 -3.86; Cu 1.27 -2.10 -3.86; Cu -2.53 1.30 3.58; Cu 0.00 -0.87 4.79; Cu -1.26 -4.49 1.41; Cu 1.26 -4.49 1.41; Cu -2.53 -0.04 -4.55; Cu 2.53 -0.04 -4.55; Cu 0.00 -4.17 -3.15; Cu 2.53 -0.87 4.79; Cu -2.53 -0.87 4.79; Cu 1.26 -2.96 4.52; Cu -1.27 -2.96 4.52; Cu 1.26 3.24 4.52; Cu -1.27 3.24 4.52; Cu -1.26 4.09 -3.86; Cu 1.27 4.09 -3.86; Cu -1.26 2.02 -5.33; Cu 1.27 2.02 -5.33; Cu 1.26 1.09 5.77; Cu -1.27 1.09 5.77; Cu 0.00 -4.90 3.58; Cu 0.00 -6.19 -0.01; Cu 0.00 -2.11 -6.04; Cu -1.26 -0.05 -6.76; Cu 1.27 -0.05 -6.76; Cu -2.52 -2.11 -6.04; Cu 2.53 -2.11 -6.04; Cu -1.26 -4.17 -5.33; Cu 1.27 -4.17 -5.33; Cu 3.79 1.09 5.76; Cu -3.80 1.09 5.76; Cu 0.00 5.32 4.78; Cu 0.00 -3.06 6.59; Cu 0.01 4.08 -6.04; Cu 1.26 -0.99 7.11; Cu -1.26 -0.99 7.11; Cu 0.00 3.14 6.59; Cu 0.00 6.15 -4.55; Cu 2.53 -3.06 6.59; Cu -2.53 -3.06 6.59; Cu -3.79 -0.05 -6.76; Cu 3.80 -0.05 -6.76; Cu 0.01 2.01 -7.51; Cu 0.00 1.04 7.95; Cu 3.79 -0.99 7.11; Cu -3.79 -0.99 7.11; Cu -2.52 2.01 -7.51; Cu 2.53 2.01 -7.51; Cu 2.53 1.04 7.95; Cu -2.53 1.04 7.95; Cu -1.26 -2.12 -8.22; Cu 1.27 -2.12 -8.22; Cu 0.01 -4.18 -7.51; Cu 0.01 -0.06 -8.95; Cu -1.26 4.07 -8.22; Cu 1.27 4.07 -8.22; Cu -2.52 -0.06 -8.95; Cu 2.54 -0.06 -8.95; Cu -1.26 -3.08 8.72; Cu 1.26 -3.08 8.72; Cu -1.26 3.12 8.71; Cu 1.26 3.12 8.71; Cu 0.00 -1.02 9.36; Cu 0.00 -5.15 7.95; Cu -2.53 -1.02 9.36; Cu 2.53 -1.02 9.36; Cu -1.26 2.00 -9.71; Cu 1.27 2.00 -9.71; Cu -1.26 1.04 10.14; Cu 1.27 1.04 10.14; Cu 0.01 -2.13 -10.40; Cu -1.26 -4.19 -9.71; Cu 1.27 -4.19 -9.71; Cu 0.00 5.18 9.36; Cu 0.01 6.14 -8.95; Cu -3.79 1.04 10.14; Cu 3.79 1.04 10.14; Cu -2.52 -2.13 -10.40; Cu 2.54 -2.13 -10.40; Cu 0.01 4.06 -10.40; Cu -1.25 -0.06 -11.14; Cu 1.27 -0.06 -11.14; Cu 0.00 -3.09 10.88; Cu 0.00 3.10 10.88; Cu -2.53 -3.09 10.88; Cu 2.53 -3.09 10.88; Cu -1.26 -1.03 11.57; Cu 1.27 -1.03 11.57; Cu -3.78 -0.06 -11.14; Cu 3.80 -0.06 -11.14; Cu 0.01 1.99 -11.92; Cu -3.79 -1.03 11.57; Cu 3.80 -1.03 11.57; Cu -2.52 1.99 -11.92; Cu 2.54 1.99 -11.92; Cu 0.00 1.03 12.33; Cu -2.52 1.03 12.33; Cu 2.53 1.03 12.33; Cu 0.01 -4.20 -11.92; Cu -1.25 -2.14 -12.56; Cu 1.28 -2.14 -12.56; Cu -1.25 4.05 -12.56; Cu 1.28 4.05 -12.56; Cu 0.01 -0.07 -13.32; Cu 0.00 -5.16 12.33; Cu -1.26 3.10 13.06; Cu -1.26 -3.10 13.06; Cu 1.27 3.10 13.06; Cu 1.27 -3.10 13.06; Cu -2.52 -0.07 -13.32; Cu 2.54 -0.07 -13.32; Cu 0.01 -1.03 13.77; Cu -2.52 -1.03 13.77; Cu 2.54 -1.03 13.77; Cu -1.25 1.96 -14.17; Cu 1.28 1.96 -14.17; Cu -1.26 1.03 14.52; Cu 1.27 1.03 14.52; Cu 0.01 6.12 -13.32; Cu 0.01 5.16 13.77; Cu -1.25 -4.23 -14.17; Cu 1.28 -4.23 -14.17; Cu 0.01 -2.17 -14.69; Cu -3.79 1.03 14.52; Cu 3.80 1.03 14.52; Cu -2.51 -2.17 -14.69; Cu 2.54 -2.17 -14.69; Cu 0.01 4.03 -14.69; Cu 0.01 3.09 15.24; Cu 0.01 -3.10 15.24; Cu -1.25 -0.12 -15.51; Cu 1.28 -0.12 -15.51; Cu -2.52 3.09 15.24; Cu -2.52 -3.10 15.24; Cu -3.78 -0.12 -15.51; Cu 3.81 -0.12 -15.51; Cu -1.26 -1.04 15.95; Cu 1.27 -1.04 15.95; Cu -3.78 -1.04 15.95; Cu 3.80 -1.04 15.95; Cu 0.02 1.84 -16.49; Cu 0.01 1.02 16.73; Cu -2.51 1.84 -16.49; Cu 2.54 1.84 -16.49; Cu -2.52 1.02 16.73; Cu 2.54 1.02 16.73; Cu -1.25 -2.26 -16.76; Cu 1.28 -2.26 -16.76; Cu 0.02 -4.35 -16.49; Cu -1.25 3.93 -16.76; Cu 1.28 3.93 -16.76; Cu 0.01 -5.17 16.73; Cu 0.01 -0.32 -17.70; Cu -1.25 3.08 17.42; Cu 1.27 3.08 17.42; Cu -1.25 -3.11 17.42; Cu 1.27 -3.11 17.42; Cu -2.51 -0.32 -17.70; Cu 2.54 -0.32 -17.70; Cu 0.01 -1.04 18.13; Cu -2.52 -1.04 18.13; Cu 2.54 -1.04 18.13; Cu 0.01 5.87 -17.70; Cu 0.01 5.15 18.13; Cu -1.25 1.50 -18.85; Cu 1.28 1.50 -18.85; Cu 0.01 -2.59 -18.80; Cu -1.25 1.02 18.95; Cu 1.28 1.02 18.95; Cu 0.01 3.60 -18.80; Cu -2.52 -2.59 -18.80; Cu 2.54 -2.59 -18.80; Cu -3.78 1.50 -18.85; Cu 3.80 1.50 -18.85; Cu -3.78 1.02 18.95; Cu 3.80 1.02 18.95; Cu 0.01 3.07 19.58; Cu 0.01 -3.12 19.58; Cu -1.25 -0.73 -19.86; Cu 1.28 -0.73 -19.86; Cu -2.52 3.07 19.58; Cu 2.54 3.07 19.58; Cu -3.78 -0.73 -19.86; Cu 3.80 -0.73 -19.86; Cu -1.25 -1.05 20.29; Cu 1.28 -1.05 20.29; Cu -3.78 -1.05 20.29; Cu 3.81 -1.05 20.29; Cu -1.25 -3.09 -20.84; Cu 1.28 -3.09 -20.84; Cu -1.25 3.11 -20.84; Cu 1.28 3.11 -20.84; Cu 0.01 0.98 21.26; Cu -2.52 0.98 21.26; Cu 2.54 0.98 21.26; Cu 0.01 -5.22 21.26"}, "run_times": ["relaxations with the learned potential PET-MAD, which propose the guest's sites, 3 runs (108 to 232 atoms): 79 to 224 s each on 16 vCPUs (AMD EPYC).", "r²SCAN relaxation, 4 runs (108 to 109 atoms): 78 to 178 s each on 8 vCPUs (AMD EPYC).", "r²SCAN single point, with a search for lower electronic states, in the DFT code (108 atoms): 354 s on 16 vCPUs (AMD EPYC).", "r²SCAN single point, with a search for lower electronic states, in the DFT code, 12 runs (108 to 232 atoms): 32 to 165 s each on one H200.", "PBEsol stresses of the perfect crystal, for its lattice, in the DFT code (1 atoms): 4 s on 16 vCPUs (AMD EPYC).", "PBEsol single point, with a search for lower electronic states, in the DFT code, 2 runs (108 atoms): 319 to 584 s each on 8 vCPUs (AMD EPYC).", "RPBE stresses of the perfect crystal, for its lattice, in the DFT code (1 atoms): 5 s on 16 vCPUs (AMD EPYC).", "RPBE single point, with a search for lower electronic states, in the DFT code, 2 runs (108 atoms): 466 to 612 s each on 8 vCPUs (AMD EPYC).", "r²SCAN relaxation, 12 runs (232 atoms): 299 to 711 s each on 16 vCPUs (AMD EPYC, Intel Xeon).", "PBEsol single point, with a search for lower electronic states, in the DFT code, 4 runs (232 atoms): 39 to 48 s each on one H200.", "RPBE single point, with a search for lower electronic states, in the DFT code, 5 runs (232 atoms): 42 to 62 s each on one H200.", "r²SCAN relaxation, 6 runs (232 to 233 atoms): 17 to 22 s each on one H200.", "PBEsol single point, with a search for lower electronic states, in the DFT code (232 atoms): 60 s on one H100."]}